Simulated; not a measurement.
{"film": "amorphous In–Ga oxide (In:Ga = 1:5)", "defect": "an added N₂ molecule", "series": "N₂ molecules in amorphous In–Ga oxide (In:Ga = 1:5), from site to site", "method": "Plane-wave PAW DFT in our DFT code, at the one k-point (¼, ¼, ¼) and at the film's own fixed lattice. r²SCAN found the structures, with the middle of a smooth cutoff at 330 eV in the searches and then at 540 eV. HSE06, DD-PBE0 and HISS are single points at those structures, at 510 eV. DD-PBE0 has 1/ε∞ = 0.298 of exact exchange, by the film's calculated ε∞, and HISS is a double range-separated hybrid. An even number of electrons was relaxed without spin, and then tested for a lower magnetic state in r²SCAN, but not in the hybrids. \"HSE06, relaxed\" is no single point, but has each structure converged again in HSE06. At each charge DFT relaxed starting structures about the site. Where a first round of those gave a form of the wanted sort, with an even number of electrons, a learned potential proposed more. The lowest form of that sort was taken, which needn't be the lowest in the cell. Where hops were searched, it then settled, step by step, into any lower minimum that it reaches with its charge kept, either over less than 0.2 eV or, if that minimum is no hop away, by a way no higher than its lowest hop. The film wasn't annealed about it. Only whole, neutral N₂ was searched. The first starts lay within about 3.5 Å of the chosen O, and were followed wherever they relaxed to. No dispersion correction was added, which would lower a molecule's energy in the film. Its turning and rattling are treated as harmonic vibrations, which is crude in a wide void. A hop moves the defect by over 1.5 Å, or changes which anions are bonded to each other. It keeps its charge all the way, and in r²SCAN has a barrier back of at least 0.15 eV. Ways on which the charge leaves for a band weren't aimed at, and don't count. A hop may only cross the void that it's in, and leaving that can take several times as much, so the lowest doesn't show how mobile it is. It starts beside its cell's widest void, so the barriers to leaving that are probably higher than those between narrower places. A hop's barrier is r²SCAN's highest saddle over the start, with no zero-point energy or correction for images. Where it has several, those within 0.1 eV of that one were tested too, and some lower ones, as where its prefactor is large. Its rate adds the waiting time over any of them that lengthens the wait by a quarter or more in some method. An untested one may still be the slowest. A rate is along that one way, and counts no time in any minimum but the start. A hop's end may fall further. A single hop may be undone, so these aren't the activation energies of diffusion. Climbing-image nudged elastic bands (NEBs) ran towards the likeliest neighbouring minima. A saddle was sought at each hump, and any that converged was relaxed down both sides, until saddles, or NEBs with no hump, joined the two ends, or a few rounds had run. The lowest hops found are given, with each sort of end in turn. Rates are from harmonic transition-state theory with quantum modes and no thermal expansion, times Skodje and Truhlar's tunnelling factor for a parabolic barrier. A prefactor is one saddle's rate divided by exp(−barrier/kT), so it includes the zero-point energy, which the barrier leaves out. Every method's rate has r²SCAN's prefactor, in which any other mode within 15 cm⁻¹ of zero counts as 15. The modes are the whole cell's, at the lower cutoff. Structures and charges are r²SCAN's. A way that was still unjoined after a few rounds of NEBs was dropped, unless those put it under every joined hop, in which case more were run. In, Ga and Zn count as bonded to O, F or N within 2.65, 2.35 and 2.5 Å, and to Cl within 0.35 more. Two anions are bonded within 2.1 Å, or 2.3 with Cl. A metal's count of O leaves out an added O₂. Its bond to O is broken or made if it passes that length by 0.15 Å on both sides.", "film's_making": "The film is modelled by 8 cubic, periodic and stoichiometric cells of 180 atoms, with no surface and no hydrogen of their own. A learned potential cooled each from a melt, at 10 K/ps from 1,900 to 700 K, at no pressure. r²SCAN relaxed the cells to zero pressure, though a cube keeps a shear stress of about 1 GPa, and aged them: it put a vacancy (neutral, and +2) or a proton at each O, or a hydride beside each metal atom, relaxed, undid that and relaxed again, and kept any form that was over 0.04 eV lower with no O–O or metal–metal bond. A wider search can still find lower ones. A sputtered or ALD film isn't made so, and its structure may differ.", "known_errors": "At 14 sites of seven such defects in two compositions, r²SCAN's search was repeated with about twice the starts and paths. Two, of F and Cl in an O's place, found lower starts and hadn't ended. Of the others' 14 lowest barriers, eight stayed within 0.05 eV, and six fell, by 3 to 23%, so a lower hop is often missed. Converged again in cells four times as large, in r²SCAN at the lower cutoff, 13 barriers moved by 0.06 eV (root mean square; 4% of their mean), and one of them by about 20%. Another, which moves 26 atoms, didn't converge there. At the same structures, 94 r²SCAN barriers, none of them O₂'s, differed in VASP by 0.05 eV (root mean square; 4% of their mean), and the oxide ion's by 9%. Against the RPA at the same structures, 131 barriers of F, Cl, N₂ and the oxide ion differed by 8% in r²SCAN, 4% in HSE06, 5% in DD-PBE0 and 14% in HISS (root mean squares, over their mean of 1.3 eV). These defects' prefactors weren't tested, and nor was the harmonic approximation.", "lab_check": "We know of no measured barrier or rate that is surely this defect's, so these values are unchecked.", "cell": {"atoms": "In12 Ga60 O108", "side_Å": 13.13, "film's_density_g/cm³": 5.5}, "site": "cell 6, site 125, an O that was chosen beside its cell's widest void", "charges": [{"charge": "0", "start": {"it_is": "an N₂ molecule", "bonds": ["N–N at 1.093 Å"], "its_anions": [{"atom": "N", "its_metals_(and_how_many_O_each_has)": "none", "Bader_charge_e": -0.02}, {"atom": "N", "its_metals_(and_how_many_O_each_has)": "none", "Bader_charge_e": -0.03}]}, "search": "24 relaxations at neighbouring places, 20 NEBs and 21 saddles, some of which may be the same", "hops": [{"hop": "N₂ moves to another place", "its_move_Å": 5.31, "saddles_on_the_way": 3, "film's_change": {"furthest_move": "N by 5.41 Å", "move_over_0.5_Å": "2 N, 1 In, 14 O and 4 Ga", "bonds_broken": "4 In–O and 6 Ga–O", "bonds_made": "4 In–O and 4 Ga–O"}, "saddle": {"its_unstable_mode_moves_most": "N", "bonds": ["N–N at 1.100 Å"], "its_anions": [{"atom": "N", "its_metals_(and_how_many_O_each_has)": "none", "Bader_charge_e": -0.05}, {"atom": "N", "its_metals_(and_how_many_O_each_has)": "none", "Bader_charge_e": -0.09}], "atoms_within_3.5_Å_of_the_moving_N_xyz": "N 0.00 0.00 0.00; N 0.01 -1.09 -0.12; O -1.96 0.81 -1.14; Ga 1.72 -0.13 1.69; O 2.43 -0.48 0.03; O 0.67 0.70 -2.39; Ga -2.14 -1.07 -1.12; O 0.21 -0.84 2.53; Ga 2.41 0.50 -1.59; Ga -1.52 -1.34 2.21; O -2.42 -1.65 0.63; Ga -0.77 1.83 -2.30; O -0.92 -1.82 -2.34; O 1.69 1.69 2.07; O 2.49 2.30 -0.76", "imaginary_wavenumber_cm⁻¹": 89}, "end": {"it_is": "an N₂ molecule", "bonds": ["N–N at 1.094 Å"], "its_anions": [{"atom": "N", "its_metals_(and_how_many_O_each_has)": "none", "Bader_charge_e": -0.06}, {"atom": "N", "its_metals_(and_how_many_O_each_has)": "none", "Bader_charge_e": -0.06}]}, "end_over_the_start_eV": {"r²SCAN": 1.2, "HSE06": 1.25, "DD-PBE0": 1.25, "HISS": 1.22, "HSE06, relaxed": 1.25}, "barrier_eV": {"r²SCAN": 2.26, "HSE06": 2.34, "DD-PBE0": 2.36, "HISS": 2.41, "HSE06, relaxed": 2.34}, "barrier's_range_across_methods": {"eV": 0.15, "percent_of_their_mean": 6}, "zero-point_change_eV": 0.03, "rates": {"100 °C": {"prefactor_THz": 1.8, "log10_of_the_rate_per_second": {"r²SCAN": -18.3, "HSE06": -19.4, "DD-PBE0": -19.6, "HISS": -20.3, "HSE06, relaxed": -19.3}, "range_in_decades": 2.0}, "250 °C": {"prefactor_THz": 2.0, "log10_of_the_rate_per_second": {"r²SCAN": -9.5, "HSE06": -10.3, "DD-PBE0": -10.4, "HISS": -10.9, "HSE06, relaxed": -10.2}, "range_in_decades": 1.4}, "400 °C": {"prefactor_THz": 2.1, "log10_of_the_rate_per_second": {"r²SCAN": -4.6, "HSE06": -5.2, "DD-PBE0": -5.3, "HISS": -5.7, "HSE06, relaxed": -5.2}, "range_in_decades": 1.1}}, "notes": ["Much of the cell rearranges on the way, so its barrier and prefactor may depend strongly on the cell's size."]}], "barriers_of_the_other_hops_that_were_found,_in_r²SCAN_at_the_lower_cutoff_eV": [2.96, 3.45], "notes": ["While its hops were searched, it settled 0.06 eV under the first search's lowest form, in r²SCAN, and they start from there."]}], "note_on_the_runs": "A run of rough relaxations has up to four, with the time of all and the steps of the longest.", "run_times": ["rough r²SCAN relaxations of a search, in our DFT code, 6 runs (182 atoms): 704 to 2,605 s each on 4 vCPUs (AMD EPYC, AMD EPYC 9755, Intel Xeon).", "rough r²SCAN bands, with their saddles and descents, in our DFT code, 20 runs (182 atoms): 241 to 5,617 s each on 4 vCPUs (AMD EPYC, AMD EPYC 9755, Intel Xeon).", "r²SCAN saddle search and single point, in our DFT code (182 atoms): 355 s on 8 vCPUs (Intel Xeon).", "single points in HSE06, DD-PBE0, HISS, with the search for lower states, in our DFT code, 2 runs (182 atoms): 40 to 41 s each on one H100.", "HSE06 saddle search and single point, in our DFT code (182 atoms): 34 s on one H100.", "r²SCAN relaxation and single point, in our DFT code (182 atoms): 321 s on 8 vCPUs (Intel Xeon).", "HSE06 relaxation and single point, in our DFT code (182 atoms): 23 s on one H100.", "the whole cell's rough r²SCAN force constants, by finite differences, in our DFT code, 2 runs (182 atoms): 241 to 295 s each on one H100."]}